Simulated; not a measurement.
{"series": "Adsorption of the carboxylic acids, RCOOH, on diamond(100)-(2×1), with one H on each dimer atom", "what_changes": "the group R", "about": "These values are gathered from the members' own records, and the series may have further members that aren't given here. A pair of members is compared in the methods that have both. The methods disagree on it if two put it in opposite orders, each by more than any stated margin, and it's otherwise too close to tell if one is within that margin. Signs are counted likewise. A percentage is null where the mean size is within the margin. Agreement between methods doesn't show that they're right.", "quantities": [{"quantity": "adsorption energy, in eV", "methods_and_checks": ["Plane-wave PAW DFT, with one adsorbate in a periodic slab's cell. A learned potential proposed the poses, r²SCAN+rVV10 relaxed the best, and the other functionals took its lowest structure, which they relaxed again on metals and left as it was elsewhere, so another form may be lower in them. Each value is for the lowest structure found in which the adsorbate stays whole, counted from the clean slab and the free adsorbate, and is negative for binding. A member that reacted in every start, or in effect in its lowest structure, is missing. Reactions weren't searched for and no barrier was calculated, so a member with no remark on a lower product may be only metastable too. Members can also differ in their cell, as each one's coverage shows, and unlike surfaces in their slab's thickness and in how fully they're ended."], "members": [{"member": "HCOOH", "note": "1.0 per nm²; no bond to the surface; its class is unchecked against measurements", "r²SCAN+rVV10": -0.27, "rev-vdW-DF2": -0.2, "RPBE-D3": -0.25, "HSE06-D3": -0.24, "ωB97M-V": -0.28}, {"member": "AcOH", "note": "1.0 per nm²; no bond to the surface; its class is unchecked against measurements", "r²SCAN+rVV10": -0.31, "rev-vdW-DF2": -0.25, "RPBE-D3": -0.27, "HSE06-D3": -0.27, "ωB97M-V": -0.34}, {"member": "EtCOOH", "note": "1.0 per nm²; no bond to the surface; its class is unchecked against measurements", "r²SCAN+rVV10": -0.38, "rev-vdW-DF2": -0.31, "RPBE-D3": -0.34, "HSE06-D3": -0.35, "ωB97M-V": -0.44}, {"member": "tBuCOOH", "note": "1.0 per nm²; no bond to the surface; its class is unchecked against measurements", "r²SCAN+rVV10": -0.44, "rev-vdW-DF2": -0.36, "RPBE-D3": -0.39, "HSE06-D3": -0.41, "ωB97M-V": -0.51}, {"member": "CF3COOH", "note": "1.0 per nm²; no bond to the surface; its class is unchecked against measurements", "r²SCAN+rVV10": -0.36, "rev-vdW-DF2": -0.26, "RPBE-D3": -0.26, "HSE06-D3": -0.27, "ωB97M-V": -0.38}], "agreement": {"margin": 0.05, "all methods": {"on_each_member's_sign": {"agree": 5, "disagree": 0}, "on_each_pair's_order": {"agree": 5, "disagree": 0, "too_close_to_tell": 5}}, "rev-vdW-DF2 against r²SCAN+rVV10": {"on_each_member's_sign": {"agree": 5, "disagree": 0}, "on_each_pair's_order": {"agree": 6, "disagree": 0, "too_close_to_tell": 4}, "mean_difference": 0.076, "mean_absolute_difference_as_percent_of_the_mean_size": 21.6, "mean_absolute_difference_in_changes_between_members_as_percent_of_their_mean_size": 22.0}, "RPBE-D3 against r²SCAN+rVV10": {"on_each_member's_sign": {"agree": 5, "disagree": 0}, "on_each_pair's_order": {"agree": 5, "disagree": 0, "too_close_to_tell": 5}, "mean_difference": 0.05, "mean_absolute_difference_as_percent_of_the_mean_size": 14.2, "mean_absolute_difference_in_changes_between_members_as_percent_of_their_mean_size": 41.5}, "HSE06-D3 against r²SCAN+rVV10": {"on_each_member's_sign": {"agree": 5, "disagree": 0}, "on_each_pair's_order": {"agree": 6, "disagree": 0, "too_close_to_tell": 4}, "mean_difference": 0.044, "mean_absolute_difference_as_percent_of_the_mean_size": 12.5, "mean_absolute_difference_in_changes_between_members_as_percent_of_their_mean_size": 31.7}, "ωB97M-V against r²SCAN+rVV10": {"on_each_member's_sign": {"agree": 5, "disagree": 0}, "on_each_pair's_order": {"agree": 7, "disagree": 0, "too_close_to_tell": 3}, "mean_difference": -0.038, "mean_absolute_difference_as_percent_of_the_mean_size": 10.8, "mean_absolute_difference_in_changes_between_members_as_percent_of_their_mean_size": 39.0}}}]}